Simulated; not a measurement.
{"formula": "Ti5Sb3S", "space_group": "P6_3/mcm", "property": "plasma frequency and Fermi velocity", "method": {"name": "r²SCAN", "program": "The DFT code and BoltzTraP2 26.3.1", "known_error": "In our tests on 28 metals, its plasma frequencies missed the measured ones by 13% in the median and were mostly too high, most of all in the magnets Fe and FeSn, at 1.7 and 2.6 times the measured."}, "notes": ["BoltzTraP2 interpolated the bands from 13120 irreducible k-points. The sums over the Fermi surface are at 300 K, without spin–orbit coupling. The plasma frequency is Drude's, unscreened. All electrons are taken to have one mean free path λ, which isn't calculated. Correlations that make electrons heavier are left out."], "values": {"plasma_frequency_eV": 2.45, "rms_fermi_velocity_1e5_m_per_s": 2.61, "resistivity_times_mean_free_path_1e-16_ohm_m2": 22.5, "lowest_plasma_frequency_eV": 2.12, "highest_plasma_frequency_eV": 3.01, "resistivity_times_mean_free_path_along_best_axis_1e-16_ohm_m2": 15.5, "resistivity_times_mean_free_path_along_worst_axis_1e-16_ohm_m2": 29.0}, "structure": {"cell": {"a": 7.985, "c": 5.814}, "sites": [["Ti", "4d", "1/3", "2/3", 0], ["Ti", "6g", 0.2454, 0, 0.25], ["Sb", "6g", 0.5988, 0, 0.25], ["S", "2b", 0, 0, 0]], "relaxed_in": "r²SCAN", "starting_structure": "a guess, made by putting other elements into another crystal's structure, and relaxing or resizing it with learned potentials"}, "ground_state": {"method": "r²SCAN", "program": "dft", "energy_above_hull_meV_per_atom": 49, "magnetic_order": "none"}, "notes_on_the_results": {"notes": ["The plasma frequency is 2.12 eV in the ab plane and 3.01 along c, with a root mean square of 2.45. On their own k-mesh, these sums have 0.60 states per eV and atom at the Fermi level.", "The resistivity times λ is 29.0 × 10⁻¹⁶ Ω m² in the ab plane and 15.5 along c, with a harmonic mean of 22.5."]}, "run_times": {"this_property": ["r²SCAN single point with band energies, 31 runs (18 atoms, 175 k-points): from 6 s (bands at 35 k-points) to 2.7 min (bands at 1,192 k-points) on 16 vCPUs, summing to 37 min.", "BoltzTraP2, band interpolation and Boltzmann transport, 6 runs (18 atoms, 11 bands): from 2 s (84 irreducible k-points) to 66 s (2,346 irreducible k-points) on 4 vCPUs (AMD EPYC), summing to 91 s.", "BoltzTraP2, band interpolation and Boltzmann transport, 2 runs (18 atoms, 11 bands): 4.2 min (6,400 irreducible k-points) and 23 min (13,120 irreducible k-points) on 32 vCPUs (AMD EPYC).", "Together these used 25 vCPU-hours."]}}